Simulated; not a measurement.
{"film": "amorphous In–Ga–Zn oxide (In:Ga:Zn = 3:2:1)", "defect": "one added F", "series": "Added F atoms in amorphous In–Ga–Zn oxide (In:Ga:Zn = 3:2:1), from site to site", "method": "Plane-wave PAW DFT in our DFT code, at the one k-point (¼, ¼, ¼) and at the film's own fixed lattice. r²SCAN found the structures, with the middle of a smooth cutoff at 330 eV in the searches and then at 540 eV. HSE06, DD-PBE0 and HISS are single points at those structures, at 510 eV. DD-PBE0 has 1/ε∞ = 0.267 of exact exchange, by the film's calculated ε∞, and HISS is a double range-separated hybrid. An even number of electrons was relaxed without spin, and then tested for a lower magnetic state in r²SCAN, but not in the hybrids. \"HSE06, relaxed\" is no single point, but has each structure converged again in HSE06. At each charge DFT relaxed starting structures about the site. Where a first round of those gave a form of the wanted sort, with an even number of electrons, a learned potential proposed more. The lowest form of that sort was taken, which needn't be the lowest in the cell. Where hops were searched, it then settled, step by step, into any lower minimum that it reaches with its charge kept, either over less than 0.2 eV or, if that minimum is no hop away, by a way no higher than its lowest hop. The film wasn't annealed about it. Only the ion F⁻ was searched, between the film's atoms or in the place of an O that it pushes out. The first starts lay within about 3.5 Å of the chosen O, and were followed wherever they relaxed to. A hop moves the defect by over 1.5 Å, or changes which anions are bonded to each other. It keeps its charge all the way, and in r²SCAN has a barrier back of at least 0.15 eV. Ways on which the charge leaves for a band weren't aimed at, and don't count. A move of under 2.5 Å counts only if the ion both loses a metal and gains one. Changing places with an O was hardly searched. A hop may only cross the void that it's in, and leaving that can take several times as much, so the lowest doesn't show how mobile it is. A hop's barrier is r²SCAN's highest saddle over the start, with no zero-point energy or correction for images. Where it has several, those within 0.1 eV of that one were tested too, and some lower ones, as where its prefactor is large. Its rate adds the waiting time over any of them that lengthens the wait by a quarter or more in some method. An untested one may still be the slowest. A rate is along that one way, and counts no time in any minimum but the start. A hop's end may fall further. A single hop may be undone, so these aren't the activation energies of diffusion. Climbing-image nudged elastic bands (NEBs) ran towards the likeliest neighbouring minima. A saddle was sought at each hump, and any that converged was relaxed down both sides, until saddles, or NEBs with no hump, joined the two ends, or a few rounds had run. The lowest hops found are given, with each sort of end in turn. Rates are from harmonic transition-state theory with quantum modes and no thermal expansion, times Skodje and Truhlar's tunnelling factor for a parabolic barrier. A prefactor is one saddle's rate divided by exp(−barrier/kT), so it includes the zero-point energy, which the barrier leaves out. Every method's rate has r²SCAN's prefactor, in which any other mode within 15 cm⁻¹ of zero counts as 15. The modes are the whole cell's, at the lower cutoff. Structures and charges are r²SCAN's. A way that was still unjoined after a few rounds of NEBs was dropped, unless those put it under every joined hop, in which case more were run. In, Ga and Zn count as bonded to O, F or N within 2.65, 2.35 and 2.5 Å, and to Cl within 0.35 more. Two anions are bonded within 2.1 Å, or 2.3 with Cl. A metal's count of O leaves out an added O₂. Its bond to O is broken or made if it passes that length by 0.15 Å on both sides.", "film's_making": "The film is modelled by 8 cubic, periodic and stoichiometric cells of 174 atoms, with no surface and no hydrogen of their own. A learned potential cooled each from a melt, at 10 K/ps from 1,900 to 700 K, at no pressure. r²SCAN relaxed the cells to zero pressure, though a cube keeps a shear stress of about 1 GPa, and aged them: it put a vacancy (neutral, and +2) or a proton at each O, or a hydride beside each metal atom, relaxed, undid that and relaxed again, and kept any form that was over 0.04 eV lower with no O–O or metal–metal bond. A wider search can still find lower ones. A sputtered or ALD film isn't made so, and its structure may differ.", "known_errors": "At 14 sites of seven such defects in two compositions, r²SCAN's search was repeated with about twice the starts and paths. Two, of F and Cl in an O's place, found lower starts and hadn't ended. Of the others' 14 lowest barriers, eight stayed within 0.05 eV, and six fell, by 3 to 23%, so a lower hop is often missed. Converged again in cells four times as large, in r²SCAN at the lower cutoff, 13 barriers moved by 0.06 eV (root mean square; 4% of their mean), and one of them by about 20%. Another, which moves 26 atoms, didn't converge there. At the same structures, 94 r²SCAN barriers, none of them O₂'s, differed in VASP by 0.05 eV (root mean square; 4% of their mean), and the oxide ion's by 9%. Against the RPA at the same structures, 131 barriers of F, Cl, N₂ and the oxide ion differed by 8% in r²SCAN, 4% in HSE06, 5% in DD-PBE0 and 14% in HISS (root mean squares, over their mean of 1.3 eV). These defects' prefactors weren't tested, and nor was the harmonic approximation.", "lab_check": "We know of no measured barrier or rate that is surely this defect's, so these values are unchecked.", "cell": {"atoms": "In36 Ga24 Zn12 O102", "side_Å": 13.09, "film's_density_g/cm³": 6.15}, "site": "cell 6, site 108, an O that was chosen at random, apart from its cell's others", "charges": [{"charge": "−1", "start": {"it_is": "a fluoride ion", "its_anions": [{"atom": "F", "its_metals_(and_how_many_O_each_has)": "Zn at 2.09 Å (4 O), In at 2.15 Å (5 O), In at 2.34 Å (5 O)", "Bader_charge_e": -0.79}]}, "search": "21 relaxations at neighbouring places, 25 NEBs and 26 saddles, some of which may be the same", "hops": [{"hop": "F moves to another place", "its_move_Å": 2.53, "its_metals": {"kept": "In", "lost": "InZn", "gained": "In2"}, "saddles_on_the_way": 3, "film's_change": {"furthest_move": "F by 2.53 Å", "move_over_0.5_Å": "1 F, 5 O, 1 Ga and 1 In", "bonds_broken": "2 In–O", "bonds_made": "4 In–O, 1 Ga–O and 1 Zn–O"}, "saddle": {"its_unstable_mode_moves_most": "F", "its_anions": [{"atom": "F", "its_metals_(and_how_many_O_each_has)": "Ga at 2.30 Å (4 O), In at 2.34 Å (5 O), In at 2.37 Å (5 O)", "Bader_charge_e": -0.82}], "atoms_within_3.5_Å_of_the_moving_F_xyz": "F 0.00 0.00 0.00; Ga -0.44 2.10 -0.84; In 0.16 -0.27 2.31; In 0.05 -1.15 -2.07; O -0.74 0.82 -2.29; O 1.33 -1.76 1.37; O -0.43 2.39 1.02; O -2.07 -1.31 -1.55; O -1.95 0.02 2.19; In -2.73 -1.28 0.64; Ga -2.57 0.66 -1.80; O 0.43 -3.04 -1.10; O 1.16 2.66 -1.55; Zn 0.19 -3.29 0.85; Zn -2.11 1.91 1.90", "imaginary_wavenumber_cm⁻¹": 80}, "end": {"it_is": "a fluoride ion", "its_anions": [{"atom": "F", "its_metals_(and_how_many_O_each_has)": "In at 2.14 Å (6 O), In at 2.18 Å (5 O), In at 2.61 Å (5 O)", "Bader_charge_e": -0.79}]}, "end_over_the_start_eV": {"r²SCAN": 0.5, "HSE06": 0.58, "DD-PBE0": 0.59, "HISS": 0.73, "HSE06, relaxed": 0.57}, "barrier_eV": {"r²SCAN": 0.95, "HSE06": 1.04, "DD-PBE0": 1.06, "HISS": 1.24, "HSE06, relaxed": 0.98}, "barrier's_range_across_methods": {"eV": 0.3, "percent_of_their_mean": 28}, "zero-point_change_eV": -0.06, "rates": {"100 °C": {"prefactor_THz": 2000.0, "log10_of_the_rate_per_second": {"r²SCAN": 2.5, "HSE06": 1.3, "DD-PBE0": 1.0, "HISS": -1.5, "HSE06, relaxed": 2.0}, "range_in_decades": 4.0}, "250 °C": {"prefactor_THz": 1800.0, "log10_of_the_rate_per_second": {"r²SCAN": 6.1, "HSE06": 5.2, "DD-PBE0": 5.0, "HISS": 3.3, "HSE06, relaxed": 5.8}, "range_in_decades": 2.8}, "400 °C": {"prefactor_THz": 1700.0, "log10_of_the_rate_per_second": {"r²SCAN": 8.1, "HSE06": 7.5, "DD-PBE0": 7.3, "HISS": 5.9, "HSE06, relaxed": 7.9}, "range_in_decades": 2.2}}, "notes": ["Its prefactor is unusually large, as the modes are much softer at the saddle. The harmonic rate may be too high, or another of its saddles may limit it."]}, {"hop": "F moves to another place", "its_move_Å": 3.63, "its_metals": {"kept": "In", "lost": "InZn", "gained": "InGa"}, "saddles_on_the_way": 1, "film's_change": {"furthest_move": "F by 3.63 Å", "move_over_0.5_Å": "1 F, 7 O, 1 In and 1 Ga", "bonds_broken": "1 Ga–O", "bonds_made": "3 In–O and 1 Zn–O"}, "saddle": {"its_unstable_mode_moves_most": "F", "its_anions": [{"atom": "F", "its_metals_(and_how_many_O_each_has)": "Ga at 2.04 Å (4 O), In at 2.04 Å (4 O)", "Bader_charge_e": -0.78}], "atoms_within_3.5_Å_of_the_moving_F_xyz": "F 0.00 0.00 0.00; Ga -0.55 1.15 1.59; In -0.41 -1.96 0.38; O 0.89 2.09 0.84; O 2.17 -0.36 -1.23; O -0.97 -0.71 2.24; O -2.07 1.65 0.61; In 2.62 0.87 0.41; O -2.41 -1.56 -0.03; O -0.95 0.04 -2.71; In 1.15 0.58 -2.72; O -0.31 -2.59 -1.61; Ga -3.07 0.13 0.31", "imaginary_wavenumber_cm⁻¹": 68}, "end": {"it_is": "a fluoride ion", "its_anions": [{"atom": "F", "its_metals_(and_how_many_O_each_has)": "Ga at 2.08 Å (4 O), In at 2.31 Å (5 O), In at 2.52 Å (5 O)", "Bader_charge_e": -0.82}]}, "end_over_the_start_eV": {"r²SCAN": 0.37, "HSE06": 0.46, "DD-PBE0": 0.47, "HISS": 0.58, "HSE06, relaxed": 0.45}, "barrier_eV": {"r²SCAN": 1.13, "HSE06": 1.16, "DD-PBE0": 1.16, "HISS": 1.23, "HSE06, relaxed": 1.16}, "barrier's_range_across_methods": {"eV": 0.1, "percent_of_their_mean": 9}, "zero-point_change_eV": -0.02, "rates": {"100 °C": {"prefactor_THz": 18.0, "log10_of_the_rate_per_second": {"r²SCAN": -2.0, "HSE06": -2.4, "DD-PBE0": -2.5, "HISS": -3.4, "HSE06, relaxed": -2.4}, "range_in_decades": 1.4}, "250 °C": {"prefactor_THz": 18.0, "log10_of_the_rate_per_second": {"r²SCAN": 2.4, "HSE06": 2.1, "DD-PBE0": 2.1, "HISS": 1.4, "HSE06, relaxed": 2.1}, "range_in_decades": 1.0}, "400 °C": {"prefactor_THz": 18.0, "log10_of_the_rate_per_second": {"r²SCAN": 4.8, "HSE06": 4.6, "DD-PBE0": 4.5, "HISS": 4.0, "HSE06, relaxed": 4.6}, "range_in_decades": 0.8}}}], "barriers_of_the_other_hops_that_were_found,_in_r²SCAN_at_the_lower_cutoff_eV": [1.24, 1.77, 1.99, 2.16, 2.41]}], "note_on_the_runs": "A run of rough relaxations has up to four, with the time of all and the steps of the longest.", "run_times": ["rough r²SCAN relaxations of a search, in our DFT code, 6 runs (175 atoms): 217 to 787 s each on 4 vCPUs (Intel Xeon).", "rough r²SCAN bands, with their saddles and descents, in our DFT code, 25 runs (175 atoms): 572 to 3,488 s each on 4 vCPUs (AMD EPYC, AMD EPYC 9755, Intel Xeon).", "r²SCAN saddle search and single point, in our DFT code, 2 runs (175 atoms): 247 to 277 s each on 8 vCPUs (AMD EPYC).", "single points in HSE06, DD-PBE0, HISS, with the search for lower states, in our DFT code, 4 runs (175 atoms): 40 to 52 s each on one H100.", "HSE06 saddle search and single point, in our DFT code, 2 runs (175 atoms): 33 to 79 s each on one H100.", "r²SCAN relaxation and single point, in our DFT code, 2 runs (175 atoms): 232 to 647 s each on 8 vCPUs (AMD EPYC 9755, Intel Xeon).", "HSE06 relaxation and single point, in our DFT code, 2 runs (175 atoms): 23 to 24 s each on one H100.", "the whole cell's rough r²SCAN force constants, by finite differences, in our DFT code, 3 runs (175 atoms): 222 to 223 s each on one H100."]}